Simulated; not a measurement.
{"formula": "TiMn4Pt15", "space_group": "P4/mmm", "property": "magnetocrystalline anisotropy and orbital moments", "method": {"name": "r²SCAN with spin–orbit coupling, in the projected form, by second variation, summed by tetrahedra", "program": "dft", "known_error": "On 20 ferromagnetic metals in our tests, given their measured structures and orders, it had the measured easy direction for 16 and the anisotropy constant within a factor of two for 10, but another order can reverse its sign. r²SCAN has no unique form for spins that can tilt. On 60 random magnets with small cells, in the DFT code but with smearing, older PAW data and coarser k-meshes, the spin–orbit part in its multicollinear form, which we trust less, differed from the projected form's by a median of 21%, and had the other sign for 6. In the projected form, second variation came within 10% of self-consistent runs for 56 of the 58 of those that had both."}, "notes": ["These values belong to the calculated collinear order, which may well not be the real one, and another order would have others.", "With so heavy an element, second variation can be a third off a self-consistent result.", "The anisotropy is for 0 K, and includes the dipolar energy. We haven't tested the orbital moments against measurements.", "An element's sites are numbered as they come in the structure.", "The remaining notes are on the crystal's structure and ground state.", "r²SCAN can give a metal moments that are too large, or that the real one lacks, and can choose the wrong order."], "caution": "The crystal's structure or ground state is in some doubt; see the notes after the results.", "structure": {"cell": {"a": 3.912, "c": 19.556}, "sites": [["Ti", "1a", 0, 0, 0], ["Mn", "2g", 0, 0, 0.2016], ["Mn", "2g", 0, 0, 0.4002], ["Pt", "1c", 0.5, 0.5, 0], ["Pt", "2e", 0, 0.5, 0.5], ["Pt", "2h", 0.5, 0.5, 0.1996], ["Pt", "2h", 0.5, 0.5, 0.4001], ["Pt", "4i", 0, 0.5, 0.0985], ["Pt", "4i", 0, 0.5, 0.3003]], "relaxed_in": "r²SCAN", "starting_structure": "a guess, made by putting other elements into another crystal's structure, and relaxing or resizing it with learned potentials"}, "values": {"anisotropy_constant_MJ_per_m3": -0.8, "anisotropy_energy_meV_per_magnetic_atom": -0.37, "easy_plane_at_right_angles_to": "c", "direction_is_clear_of_the_k_point_error": true, "field_that_turns_it_out_of_the_plane_T": 2.7, "spin_magnetisation_T": 0.73, "orbital_moments_μB": {"spins along c": {"Ti": 0.004, "Mn1": 0.022, "Mn2": 0.022, "Pt1": 0.014, "Pt2": 0.025, "Pt3": 0.017, "Pt4": 0.031, "Pt5": 0.014, "Pt6": 0.019}, "spins along [110]": {"Ti": 0.003, "Mn1": 0.024, "Mn2": 0.021, "Pt1": 0.012, "Pt2": 0.027, "Pt3": 0.004, "Pt4": 0.027, "Pt5": 0.013, "Pt6": 0.024}}}, "ground_state": {"method": "r²SCAN", "program": "dft", "energy_above_hull_meV_per_atom": 2, "magnetic_order": "ferromagnetic", "kind_of_order_is_decided_in_this_method": false}, "notes_on_the_results": {"notes": ["Spin–orbit coupling is added to the collinear state by second variation. In r²SCAN the spin moments within atomic spheres are Ti −0.04, Mn1 4.11, Mn2 4.06, Pt1 0.06, Pt2 0.23, Pt3 0.16, Pt4 0.23, Pt5 0.11, Pt6 0.22 μB.", "The spins lie in the plane at right angles to c. Along c they cost 0.372 meV per magnetic atom more, so K = −0.80 MJ/m³, to within about 0.07 from the k-points and how they are summed.", "In meV per magnetic atom, the energy along [110] less that along c is made of −0.325 from spin–orbit coupling in second variation with smearing, −0.023 from removing the smearing and −0.024 from the dipolar fields between the atoms (without a sample's shape). Half the change in each element's spin–orbit energy is Ti −0.002, Mn +0.046, Pt −0.282. That splits what two elements cause together equally between them, and would add up to the first part if second order were exact.", "Orbital moments are means over a site's atoms, projected on orthogonalised (Löwdin) atomic orbitals, in second variation, and positive where parallel to the atom's spin.", "As a magnet it has no easy axis, and so no magnetic hardness.", "The dipolar part is summed over the spin density of the run without spin–orbit coupling. It leaves out each atom's field on itself, taking an atom to be all the points that lie nearest to it.", "In its projected form, r²SCAN sees the spin density only along the direction that is being tested, so a tilt of the spins away from that direction has no exchange field.", "The finest k-mesh has 4,374 points. The directions' energies are summed on it by tetrahedra, which have no smearing but converge more slowly with the k-mesh. The density, the spin and orbital moments and the elements' shares have a Gaussian smearing of 0.1 eV. The PAW data and the cutoff, of 627 eV, are the defaults of the DFT code.", "The remaining notes are on the crystal's structure and ground state.", "The magnetic order is undecided, since the lowest states are too close to rank with confidence."]}, "run_times": {"this_property": ["r²SCAN single point (20 atoms, 162 k-points, spin-polarised): 65 s on 8 vCPUs (Intel Xeon).", "NumPy and SciPy, dipolar sum over the spin density: 17 s on 8 vCPUs (Intel Xeon).", "r²SCAN single point with force-theorem magnetic anisotropy, continued from the converged state, 3 runs (20 atoms, 162 k-points, spin-polarised): from 3.5 min to 22 min (4,374-point k-mesh for the non-self-consistent bands) on 8 vCPUs (Intel Xeon), summing to 37 min.", "Together these used 5.1 vCPU-hours."]}}